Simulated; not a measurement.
{"property": "how strain changes a point defect's energies", "host": "4H-SiC", "formula": "SiC", "defect": "Mn on a site of Si", "symbol": "Mn_Si", "method": "Plane-wave PAW DFT, in a supercell of 400 sites with one k-point at Γ, Gaussian smearing of 0.01 eV and no symmetry, at 0 K and without vibrations, dispersion or spin–orbit coupling. Each charge starts from its own lowest site, structure and spin, which a search of many sites, rebonded shapes and random moves had found in r²SCAN and HSE06, without strain. HSE06 relaxed the atoms to 0.005 eV/Å without strain, and to 0.01 at each strain of the series. DD-r²SCAN and r²SCAN each moved the atoms again, without strain. Each method has its own lattice and elastic constants, and its cutoff's middle is 390 eV in HSE06, 570 eV in DD-r²SCAN and 570 eV in r²SCAN. DD-r²SCAN is a dielectric-dependent global hybrid on r²SCAN, whose 15.1% of exact exchange is the inverse of r²SCAN's optical permittivity. G₀W₀ gives only the slope of the host's gap, on r²SCAN's orbitals and lattice and among 6×6×2 k-points. Each relaxed cell was searched for lower electronic states, with an open shell's net spin held. A strained one starts from the unstrained structure and magnetic order, so another form may come lower under strain. Dipoles come from the stress less the perfect supercell's, averaged over the defect's own symmetry. Charged formation energies have Kumagai and Oba's correction, with r²SCAN's static permittivity and its slope in the strain. Their dipoles take the band edge's own slope, in place of the program's estimated offset.", "known_error": "Against measurements, and as a share of their mean size, HSE06 missed the volumes of 12 dopants in Si, Ge, GaAs and diamond by 20% on average, the pressure shifts of 16 levels in Si, Ge, GaAs and InP by 19%, and the traceless dipoles of 6 defects in Si and diamond by 26%, with every clear sign right. Most of those levels' shifts are largely the band's own. No other host was checked, and so no oxide or nitride.", "definitions": "Strain and stress are positive in tension. The conventional cell's a lies along x and its b in the plane of x and y, and tensors are listed as xx, yy, zz, yz, xz and xy. The elastic dipole is minus the formation energy's slope in the strain, with the atoms' chemical potentials fixed. The relaxation volume is that energy's slope in the pressure, where 1 Å³ is 6.24 meV/GPa. It's the crystal's change of volume at a fixed number of sites. An atom's listed neighbours are only its nearest, and may leave out bonds that are over about a tenth longer. A charged defect's values depend on where its electrons go, and have the Fermi level tied to the valence band's top unless they name the conduction band. Where a strain splits either edge, dipoles and slopes take its mean, while the series takes the highest valence state and the lowest conduction one. Under biaxial strain the crystal is a film on the named plane with a free face, and under uniaxial stress a bar along the named direction with free sides, both by linear elasticity. The values hold only for the printed form and its copies under the host's symmetry. Any form on an unlike site or along an unlike bond (basal instead of along c, or the reverse) wasn't strained, though it can lie close in energy and have slopes of the other sign.", "notes": ["By the search it can also take the charge -2, at which it wasn't strained.", "At a biaxial strain of -1% in HSE06, the charge -1 may have changed its form, as its energy is 27 meV lower than the stresses account for.", "At a uniaxial strain of -1% in HSE06, the charge -1 may have changed its form, as its energy is 19 meV lower than the stresses account for.", "At some strains the program doubted the state or energy of the charge -1 (changed_orbitals)."], "host_crystal": {"space_group": "P6_3mc", "a_b_c_Å": {"HSE06": [3.073, 3.073, 10.056], "DD-r²SCAN": [3.069, 3.069, 10.048], "r²SCAN": [3.078, 3.078, 10.077]}, "volume_per_atom_Å3": {"HSE06": 10.28, "DD-r²SCAN": 10.25, "r²SCAN": 10.33}, "bulk_modulus_GPa": {"HSE06": 233, "DD-r²SCAN": 235, "r²SCAN": 227}, "elastic_constants_in_HSE06_GPa": {"C11": 528, "C12": 115, "C13": 58, "C33": 577, "C44": 171, "C66": 207}, "band_gap_eV": {"HSE06": 3.15, "DD-r²SCAN": 3.51, "r²SCAN": 2.61}, "gap_under_pressure_meV_per_GPa": {"HSE06": 2.4, "DD-r²SCAN": 3.0, "r²SCAN": 2.3, "G₀W₀": 4.4}, "dipole_to_add_per_unit_charge_for_the_conduction_band_in_HSE06_eV": [-2.6, -2.6, 6.7, 0.0, 0.0, 0.0]}, "states": [{"charge": 1, "net_spin_μB": 2, "structure_in_HSE06": {"point_group_within_0.04_Å": "3m", "in_words": "One Mn has 4 C at 1.91 Å, and lies on a site of Si, which in the perfect crystal has 4 neighbours at a mean 1.89 Å. The largest moments, in μB, are 2.53 on Mn, -0.10 on C, -0.10 on C and -0.10 on C.", "nearest_atoms_Å": ["Mn 0.00 0.00 0.00", "C 1.56 -0.90 -0.63", "C 0.00 1.80 -0.63", "C -1.56 -0.90 -0.63", "C 0.00 0.00 1.91"]}, "Bader_charges_and_volumes_in_HSE06": "Mn +1.27 e and 9.1 Å³; the perfect host's C -2.87 e and 16.3 Å³; the perfect host's Si +2.87 e and 4.3 Å³", "elastic_dipole_eV": {"HSE06": [3.4, 3.4, -1.0, 0.0, 0.0, 0.0], "DD-r²SCAN": [3.6, 3.6, -0.8, 0.0, 0.0, 0.0], "r²SCAN": [3.1, 3.1, -1.3, 0.0, 0.0, 0.0]}, "relaxation_volume_Å3": {"HSE06": 1.3, "DD-r²SCAN": 1.4, "r²SCAN": 1.1}, "relaxation_volume_with_the_Fermi_level_at_the_conduction_band_Å3": {"HSE06": 1.7, "DD-r²SCAN": 1.9, "r²SCAN": 1.5}, "slopes_of_the_formation_energy": {"meV_per_%_of_biaxial_strain": {"(0 0 1)": {"HSE06": -70, "DD-r²SCAN": -73, "r²SCAN": -64}}, "meV_per_%_of_strain_under_uniaxial_stress": {"[1 0 0]": {"HSE06": -28, "DD-r²SCAN": -29, "r²SCAN": -25}}}}, {"charge": 0, "net_spin_μB": 3, "structure_in_HSE06": {"point_group_within_0.04_Å": "3m", "in_words": "One Mn has 4 C at 1.96 to 2.00 Å, and lies on a site of Si, which in the perfect crystal has 4 neighbours at a mean 1.89 Å. The largest moments, in μB, are 3.15 on Mn, -0.10 on C, -0.10 on C and -0.10 on C.", "nearest_atoms_Å": ["Mn 0.00 0.00 0.00", "C 1.58 -0.92 -0.69", "C 0.00 1.83 -0.69", "C -1.58 -0.91 -0.69", "C 0.00 0.00 2.00"]}, "Bader_charges_and_volumes_in_HSE06": "Mn +1.28 e and 9.5 Å³", "elastic_dipole_eV": {"HSE06": [1.9, 1.9, 10.2, 0.0, 0.0, 0.0], "DD-r²SCAN": [2.0, 2.0, 10.5, 0.0, 0.0, 0.0], "r²SCAN": [1.3, 1.3, 9.1, 0.0, 0.0, 0.0]}, "relaxation_volume_Å3": {"HSE06": 3.2, "DD-r²SCAN": 3.3, "r²SCAN": 2.7}, "slopes_of_the_formation_energy": {"meV_per_%_of_biaxial_strain": {"(0 0 1)": {"HSE06": -17, "DD-r²SCAN": -22, "r²SCAN": -9}}, "meV_per_%_of_strain_under_uniaxial_stress": {"[1 0 0]": {"HSE06": -7, "DD-r²SCAN": -9, "r²SCAN": -4}}}}, {"charge": -1, "net_spin_μB": 4, "structure_in_HSE06": {"point_group_within_0.04_Å": "3m", "in_words": "One Mn has 4 C at 2.00 to 2.03 Å, and lies on a site of Si, which in the perfect crystal has 4 neighbours at a mean 1.88 Å. The largest moments, in μB, are 3.62 on Mn.", "nearest_atoms_Å": ["Mn 0.00 0.00 0.00", "C 0.00 0.00 2.00", "C 0.00 -1.93 -0.61", "C -1.68 0.97 -0.61", "C 1.67 0.97 -0.61"]}, "Bader_charges_and_volumes_in_HSE06": "Mn +1.28 e and 9.7 Å³", "elastic_dipole_eV": {"HSE06": [9.3, 9.3, 4.3, 0.0, 0.0, 0.0], "DD-r²SCAN": [9.6, 9.6, 4.4, 0.0, 0.0, 0.0], "r²SCAN": [8.1, 8.1, 3.8, 0.0, 0.0, 0.0]}, "relaxation_volume_Å3": {"HSE06": 5.2, "DD-r²SCAN": 5.3, "r²SCAN": 4.7}, "relaxation_volume_with_the_Fermi_level_at_the_conduction_band_Å3": {"HSE06": 4.9, "DD-r²SCAN": 4.9, "r²SCAN": 4.3}, "slopes_of_the_formation_energy": {"meV_per_%_of_biaxial_strain": {"(0 0 1)": {"HSE06": -178, "DD-r²SCAN": -184, "r²SCAN": -156}}, "meV_per_%_of_strain_under_uniaxial_stress": {"[1 0 0]": {"HSE06": -70, "DD-r²SCAN": -73, "r²SCAN": -62}}}}], "levels": [{"transition": "(+1/0)", "above_the_valence_band_eV": {"HSE06": 1.05, "DD-r²SCAN": 1.2, "r²SCAN": 0.98}, "growth_of_its_distance_from_the_valence_band_meV_per_GPa": {"HSE06": 12, "DD-r²SCAN": 12, "r²SCAN": 10}, "growth_of_its_distance_from_the_conduction_band_meV_per_GPa": {"HSE06": -9, "DD-r²SCAN": -9, "r²SCAN": -8}}, {"transition": "(0/-1)", "notes": ["These charges' lowest forms are different centres, on unlike sites. So this level and its shifts hold only if the defect can move from one to the other."], "above_the_valence_band_eV": {"HSE06": 1.64, "DD-r²SCAN": 1.8, "r²SCAN": 1.56}, "growth_of_its_distance_from_the_valence_band_meV_per_GPa": {"HSE06": 13, "DD-r²SCAN": 13, "r²SCAN": 12}, "growth_of_its_distance_from_the_conduction_band_meV_per_GPa": {"HSE06": -10, "DD-r²SCAN": -10, "r²SCAN": -10}}], "agreement_of_the_methods": "Each of the defect's volumes and slopes has 3 methods. Of the 15 that aren't close to zero, they agree on every sign, and their range is a median 15% of the largest size. They agree on the order of the charges' volumes.", "series_in_HSE06": {"hydrostatic_pressure": {"volume_change_%": [-1.5, 0.0, 1.5], "pressure_GPa": [3.6, 0.0, -3.38], "band_gap_eV": [3.154, 3.146, 3.137], "charge_+1": {"change_in_formation_energy_meV": [28, 0, -30], "the_same_at_the_conduction_band_meV": [36, 0, -39], "mean_distance_from_Mn_to_its_4_nearest_C_Å": [1.897, 1.91, 1.924]}, "charge_0": {"change_in_formation_energy_meV": [70, 0, -71], "mean_distance_from_Mn_to_its_4_nearest_C_Å": [1.953, 1.966, 1.98]}, "charge_-1": {"change_in_formation_energy_meV": [114, 0, -114], "mean_distance_from_Mn_to_its_4_nearest_C_Å": [2.007, 2.019, 2.033]}, "(+1/0)_above_the_valence_band_eV": [1.091, 1.049, 1.008], "(0/-1)_between_different_centres_above_the_valence_band_eV": [1.682, 1.638, 1.594]}, "biaxial_strain_on_(0 0 1)": {"strain_%": [-2.0, -1.0, 0.0, 1.0, 2.0], "stress_GPa": [-13.71, -6.58, 0.0, 6.06, 11.62], "volume_change_per_unit_strain": 1.8, "band_gap_eV": [2.986, 3.073, 3.146, 3.145, 3.042], "rise_of_the_valence_top_beyond_its_mean_slope_meV": [14, 3, 0, 62, 158], "charge_+1": {"change_in_formation_energy_meV": [133, 69, 0, -14, -6], "the_same_at_the_conduction_band_meV": [-27, -4, 0, -15, -110], "mean_distance_from_Mn_to_its_4_nearest_C_Å": [1.881, 1.895, 1.91, 1.927, 1.945]}, "charge_0": {"change_in_formation_energy_meV": [7, 11, 0, -24, -60], "mean_distance_from_Mn_to_its_4_nearest_C_Å": [1.935, 1.951, 1.966, 1.983, 2.001]}, "charge_-1": {"change_in_formation_energy_meV": [136, 87, 0, -243, -524], "mean_distance_from_Mn_to_its_4_nearest_C_Å": [1.989, 2.004, 2.019, 2.036, 2.053]}, "(+1/0)_above_the_valence_band_eV": [0.924, 0.991, 1.049, 1.04, 0.995], "(0/-1)_between_different_centres_above_the_valence_band_eV": [1.767, 1.714, 1.638, 1.419, 1.174]}, "uniaxial_stress_along_[1 0 0]": {"strain_%": [-1.0, 0.0, 1.0], "stress_GPa": [-5.12, 0.0, 4.87], "volume_change_per_unit_strain": 0.71, "band_gap_eV": [3.04, 3.146, 3.068], "rise_of_the_valence_top_beyond_its_mean_slope_meV": [55, 0, 50], "charge_+1": {"change_in_formation_energy_meV": [79, 0, 18], "the_same_at_the_conduction_band_meV": [-27, 0, -60], "mean_distance_from_Mn_to_its_4_nearest_C_Å": [1.904, 1.91, 1.917]}, "charge_0": {"change_in_formation_energy_meV": [1, 0, -12], "mean_distance_from_Mn_to_its_4_nearest_C_Å": [1.96, 1.966, 1.973]}, "charge_-1": {"change_in_formation_energy_meV": [-54, 0, -132], "mean_distance_from_Mn_to_its_4_nearest_C_Å": [2.014, 2.019, 2.025]}, "(+1/0)_above_the_valence_band_eV": [0.971, 1.049, 1.019], "(0/-1)_between_different_centres_above_the_valence_band_eV": [1.583, 1.638, 1.518]}}, "run_times": ["HSE06 relaxation and search for lower states of the perfect supercell, in the DFT code (400 atoms): 36 s on one H200.", "HSE06 relaxation and search for lower states, in the DFT code, 4 runs (400 atoms): 34 to 91 s each on one H200.", "HSE06 relaxations and searches for lower states under strain of the perfect supercell, in the DFT code, 3 runs (400 atoms): 63 to 113 s each on one H200.", "HSE06 relaxations and searches for lower states under strain, in the DFT code, 3 runs (400 atoms): 209 to 411 s each on one H200.", "DD-r²SCAN relaxation and search for lower states of the perfect supercell, in the DFT code (400 atoms): 55 s on one H200.", "DD-r²SCAN relaxation and search for lower states, in the DFT code, 3 runs (400 atoms): 68 to 74 s each on one H200.", "r²SCAN relaxation and search for lower states of the perfect supercell, in the DFT code (400 atoms): 135 s on 16 vCPUs (AMD EPYC).", "r²SCAN relaxation and search for lower states, in the DFT code, 3 runs (400 atoms): 270 to 413 s each on 16 vCPUs (AMD EPYC)."]}